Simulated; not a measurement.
{"material": "Pmmn Cu₃Al(100) on F-43m AlSb(111)B", "family": "metals on semiconductors and insulators", "design": {"substrate": "AlSb", "film": "Cu3Al", "fit": 1}, "method": "One abrupt interface between two stoichiometric slabs in vacuum, at 0 K, with the film strained to the substrate. Each crystal was relaxed beforehand in r²SCAN+rVV10 in VASP. The learned potential PET-MAD ranked its faces and endings, and with D3 chose the arrangement, and but for a ferromagnet set the film's thinning and inner displacements and each slab's far face, which DFT holds as they are. r²SCAN+rVV10 in our DFT code (PAW, 480 eV, dipole correction) relaxed up to 6 Å on each side of the interface, and the same atoms of each slab alone, for up to three pairs of endings. The values are those of the pair with the highest work of separation less what its two cuts cost in the potential. Band edges are those of the unstrained bulk crystals in HSE06, plus any spin–orbit shift from r²SCAN in VASP, lined up by the atoms' potentials in each slab's middle, and followed to the interface along any field there.", "check_against_measurements": {"summary": "The barriers were compared with published measurements on 249 pairs, whatever face was measured and with a pair's two barriers related by its measured gap, and were 0.45 eV off for electrons and 0.53 for holes (root mean square), with the largest misses on wide gaps. Their differences between two substrates under one metal beat predicting none, though for electrons only narrowly without the gaps of over 5 eV, but those between two metals on one substrate didn't: they were 0.44 eV off against 0.38, though 70% of those measured at 0.2 eV or more had the right sign. The works were compared with those of 62 pairs, mostly from liquid drops on ceramics or glass and then raised by 28% (the median by which the solid metals' calculated surface energies exceed their liquids' measured surface tensions), and were 0.76 J/m² too high on average, most of all on nitrides, SiC and diamond, and their differences were worse than predicting none (1.04 against 0.54 J/m²). The dipole is unchecked. Where two metals' barriers were calculated to differ by 0.65 eV or more, the measured difference was typically a third of that, so a ranking of metals is the calculation's, and may not hold in real contacts. The 25 electron barriers that were calculated at 0.6 eV or less, with 1.5 eV or more for holes, were 0.5 eV too low on average. About a fifth of the library was added after this comparison: most of its magnets, ordered alloys and semimetals, every crystal of over 24 atoms, and those with Pr, Nd or a noble gas. Eleven electron barriers with those metals, seven of them Cr's, were then 0.77 eV off, or 0.43 without Cr on BN, which was 2.2 eV too low. Three more were stopped unfinished.", "properties": {"electron barrier": {"bar": "missed, with an error in a change of substrate of 0.63 eV, against a bar of 0.40 and 1.31 for predicting no change", "least_change_taken_as_resolved": "0.65 eV"}, "hole barrier": {"bar": "missed, with an error in a change of substrate of 0.80 eV, against a bar of 0.40 and 1.71 for predicting no change", "least_change_taken_as_resolved": "0.8 eV"}}, "failed": {"a barrier's change between two metals on one substrate": "an error of 0.44 eV, against a bar of 0.40 and 0.38 for predicting no change", "work of separation": "an error in a change of 1.04 J/m², against a bar of 0.45 and 0.54 for predicting no change"}}, "known_limit": "Against measurements of liquid metals on crystals with a gap, this method's works of separation did worse than predicting no change. They are those of ideal, clean faces, and can be many times the measured ones, above all on diamond, SiC and nitrides. Our DFT code often warns that a k-mesh, which is shifted off Γ, lacks the crystal's symmetry. For 107 bulk crystals with that warning, the HSE06 gaps were within 0.1 eV of VASP's. Its effect on the slabs is untested.", "warnings": ["Nothing tests whether the two crystals would react, or whether this interface could be grown. Other faces, endings or oxygen contents can give very different values."], "caution": "Some of these results are doubtful; see the notes after them.", "substrate": {"formula": "AlSb", "space_group": "F-43m", "lattice_lengths_A": [6.165, 6.165, 6.165], "face": "(111)B", "cells_in_the_ending": 4, "outer_planes_before_relaxing": "Sb₃, Al₄ at 0.9 Å", "hse06_gap_eV": 1.55, "spin_orbit_coupling_included": true, "bare_ionisation_energy_eV": 5.58, "bare_electron_affinity_eV": 4.03}, "film": {"formula": "Cu3Al", "space_group": "Pmmn", "lattice_lengths_A": [4.175, 5.096, 4.498], "face": "(100)", "cells_in_the_ending": 1, "outer_planes_before_relaxing": "Cu₃Al, Cu₃Al at 2.1 Å", "bare_work_function_eV": 4.93}, "fit": "6 cells of Cu₃Al(100) on 8 of AlSb(111)B, with [001] along [10-1], in 131.7 Å² and 256 atoms; the film is strained by −1.2% and −3.1% in the plane and +1.2% along its normal", "values": {"electron_barrier_eV": 1.12, "hole_barrier_eV": 0.43, "work_of_separation_J_per_m2": 1.51, "shortest_distance_across_A": 2.46, "interface_dipole_eV": -0.22}, "standard_errors": {}, "definitions": {"electron_barrier_eV": "The substrate's conduction edge less the Fermi level.", "hole_barrier_eV": "The Fermi level less the substrate's valence edge.", "work_of_separation_J_per_m2": "The energy to part the interface into two relaxed slabs, with the film still strained.", "shortest_distance_across_A": "The shortest distance between an atom of the substrate and one of the film.", "interface_dipole_eV": "How far joining raises the film's levels against the substrate's, from where a common vacuum level puts them."}, "search": ["the learned potential PET-MAD, with D3's dispersion, relaxed 32 placings, and has a work of separation of 1.75 J/m² for this one", "AlSb(111)B is made neutral by a partly filled outer plane, and ends, before relaxing and in 4 cells of its face, in Sb₃, Al₄ at 0.9 Å", "Cu₃Al ends, before relaxing and in one cell of its face, in Cu₃Al, Cu₃Al at 2.1 Å"], "other_endings": [], "bonding": "shortest distance across 2.46 Å (Cu–Al, the film's atom first); contacts within 1.17 times their covalent radii and 0.7 Å of both atoms' shortest: Cu–Al 13.7 per nm² at 2.46–2.90 Å, Cu–Sb 10.6 per nm² at 2.59–2.89 Å, Al–Sb 3.0 per nm² at 2.71–2.86 Å, Al–Al 1.5 per nm² at 2.78–2.80 Å", "structure": {"cell_A": [[8.719, 0.0, 0.0], [0.0, 15.102, 0.0], [0.0, 0.0, 50.4]], "symbols": "Sb Al Al Al Al Sb Sb Sb Sb Al Al Al Al Sb Sb Sb Sb Al Al Al Al Sb Sb Sb Sb Al Al Al Al Sb Sb Sb Sb Al Al Al Al Sb Sb Sb Sb Al Al Al Al Sb Sb Sb Sb Al Al Al Al Sb Sb Sb Sb Al Al Al Al Sb Sb Sb Sb Al Al Al Al Sb Sb Sb Sb Al Al Al Al Sb Sb Sb Sb Al Al Al Al Sb Sb Sb Sb Al Al Al Al Sb Sb Sb Sb Al Al Al Al Sb Sb Sb Sb Al Al Al Al Sb Sb Sb Cu Cu Cu Al Cu Cu Cu Al Cu Cu Cu Al Cu Cu Cu Al Cu Cu Cu Al Cu Cu Cu Al Cu Cu Cu Al Cu Cu Cu Al Cu Cu Cu Al Cu Cu Cu Al Cu Cu Cu Al Cu Cu Cu Al Cu Cu Cu Al Cu Cu Cu Al Cu Cu Cu Al Cu Cu Cu Al Cu Cu Cu Al Cu Cu Cu Al Cu Cu Cu Al Cu Cu Cu Al Cu Cu Cu Al Cu Cu Cu Al Cu Cu Cu Al Cu Cu Cu Al Cu Cu Cu Al Cu Cu Cu Al Cu Cu Cu Al Cu Cu Cu Al Cu Cu Cu Al Cu Cu Cu Al Cu Cu Cu Al Cu Cu Cu Al Cu Cu Cu Al Cu Cu Cu Al Cu Cu Cu Al Cu Cu Cu Al", "substrate_atoms": 112, "positions_from_the_learned_potential_A": [[6.53, 13.84, 7.13], [8.48, 14.96, 8.82], [2.19, 4.04, 8.83], [4.6, 14.97, 8.83], [6.55, 3.78, 9.76], [2.18, 1.25, 9.35], [4.34, 5.05, 10.05], [6.55, 1.23, 10.05], [0.04, 5.05, 10.05], [2.18, 1.26, 12.32], [4.37, 5.03, 12.69], [6.54, 1.27, 12.69], [8.71, 5.03, 12.69], [4.36, 2.52, 13.47], [6.54, 6.29, 13.47], [8.72, 2.52, 13.47], [2.18, 6.29, 13.47], [4.36, 2.52, 16.14], [6.54, 6.29, 16.14], [8.72, 2.52, 16.14], [2.18, 6.29, 16.14], [6.54, 3.78, 17.03], [8.72, 7.55, 17.03], [2.18, 3.78, 17.03], [0.0, 0.0, 17.03], [6.54, 3.78, 19.7], [8.72, 7.55, 19.7], [2.18, 3.78, 19.7], [0.0, 0.0, 19.7], [8.72, 5.03, 20.59], [6.54, 1.26, 20.59], [4.36, 5.03, 20.59], [2.18, 1.26, 20.59], [8.72, 5.03, 23.26], [6.54, 1.26, 23.26], [4.36, 5.03, 23.26], [2.18, 1.26, 23.26], [2.18, 6.29, 24.15], [8.72, 2.52, 24.15], [6.54, 6.29, 24.15], [4.36, 2.52, 24.15], [2.11, 6.29, 26.92], [0.01, 2.55, 26.76], [6.49, 6.3, 26.79], [4.34, 2.51, 26.78], [0.03, 0.06, 27.67], [2.18, 3.71, 27.77], [4.29, 0.02, 27.73], [6.54, 3.77, 27.6], [0.62, 0.76, 30.31], [2.51, 2.78, 30.45], [7.63, 7.47, 30.51], [6.65, 3.64, 30.31], [4.29, 4.93, 30.42], [6.53, 1.01, 30.42], [0.22, 4.99, 30.41], [2.17, 6.29, 7.13], [4.12, 7.41, 8.82], [6.55, 11.59, 8.83], [0.24, 7.42, 8.83], [2.19, 11.33, 9.76], [6.54, 8.8, 9.35], [8.7, 12.6, 10.05], [2.19, 8.78, 10.05], [4.4, 12.6, 10.05], [6.54, 8.81, 12.32], [0.01, 12.58, 12.69], [2.18, 8.82, 12.69], [4.35, 12.58, 12.69], [8.72, 10.07, 13.47], [2.18, 13.84, 13.47], [4.36, 10.07, 13.47], [6.54, 13.84, 13.47], [8.72, 10.07, 16.14], [2.18, 13.84, 16.14], [4.36, 10.07, 16.14], [6.54, 13.84, 16.14], [2.18, 11.33, 17.03], [4.36, 15.1, 17.03], [6.54, 11.33, 17.03], [4.36, 7.55, 17.03], [2.18, 11.33, 19.7], [4.36, 15.1, 19.7], [6.54, 11.33, 19.7], [4.36, 7.55, 19.7], [4.36, 12.58, 20.59], [2.18, 8.81, 20.59], [8.72, 12.58, 20.59], [6.54, 8.81, 20.59], [4.36, 12.58, 23.26], [2.18, 8.81, 23.26], [8.72, 12.58, 23.26], [6.54, 8.81, 23.26], [6.54, 13.84, 24.15], [4.36, 10.07, 24.15], [2.18, 13.84, 24.15], [0.0, 10.07, 24.15], [6.52, 13.85, 26.88], [4.37, 10.08, 26.8], [2.17, 13.85, 26.78], [0.02, 10.04, 26.79], [4.35, 7.59, 27.72], [6.58, 11.28, 27.7], [8.58, 7.59, 27.83], [2.19, 11.33, 27.63], [4.68, 7.67, 30.44], [6.88, 11.35, 30.39], [3.5, 0.18, 30.39], [2.28, 11.22, 30.35], [0.28, 13.0, 30.5], [1.97, 8.53, 30.47], [4.51, 12.67, 30.49], [0.1, 10.0, 43.17], [6.63, 6.23, 43.17], [6.63, 8.75, 43.17], [0.1, 7.49, 43.27], [5.9, 7.49, 41.06], [8.09, 6.24, 41.06], [8.09, 8.74, 41.06], [5.91, 10.01, 41.07], [0.09, 10.01, 38.97], [6.64, 6.23, 38.97], [6.64, 8.75, 38.97], [0.09, 7.49, 38.97], [5.92, 7.49, 36.85], [8.09, 6.23, 36.88], [8.09, 8.75, 36.86], [5.91, 10.0, 36.85], [0.08, 10.0, 34.75], [6.64, 6.24, 34.74], [6.64, 8.75, 34.73], [0.09, 7.49, 34.79], [5.98, 7.51, 32.51], [8.11, 6.24, 32.67], [8.14, 8.76, 32.59], [5.92, 9.99, 32.6], [0.1, 4.97, 43.17], [6.63, 1.19, 43.17], [6.63, 3.72, 43.17], [0.1, 2.46, 43.27], [5.9, 2.45, 41.06], [8.09, 1.21, 41.06], [8.09, 3.7, 41.06], [5.91, 4.97, 41.07], [0.09, 4.97, 38.97], [6.64, 1.2, 38.97], [6.64, 3.72, 38.97], [0.09, 2.46, 38.97], [5.91, 2.46, 36.87], [8.09, 1.2, 36.88], [8.09, 3.71, 36.87], [5.92, 4.98, 36.87], [0.09, 4.97, 34.8], [6.64, 1.2, 34.81], [6.64, 3.71, 34.77], [0.07, 2.46, 34.75], [5.93, 2.45, 32.64], [8.11, 1.16, 32.6], [8.06, 3.72, 32.62], [5.91, 4.97, 32.74], [0.1, 15.04, 43.17], [6.63, 11.26, 43.17], [6.63, 13.78, 43.17], [0.1, 12.52, 43.27], [5.9, 12.52, 41.06], [8.09, 11.27, 41.06], [8.09, 13.77, 41.06], [5.91, 15.04, 41.07], [0.09, 15.04, 38.97], [6.64, 11.26, 38.97], [6.64, 13.78, 38.97], [0.09, 12.52, 38.97], [5.91, 12.52, 36.88], [8.08, 11.25, 36.87], [8.09, 13.78, 36.89], [5.91, 15.04, 36.89], [0.09, 15.04, 34.79], [6.63, 11.26, 34.75], [6.64, 13.77, 34.81], [0.09, 12.51, 34.83], [5.9, 12.52, 32.7], [8.09, 11.25, 32.59], [8.07, 13.75, 32.79], [5.89, 15.02, 32.8], [4.45, 10.0, 43.17], [2.28, 6.23, 43.17], [2.28, 8.75, 43.17], [4.46, 7.49, 43.27], [1.54, 7.49, 41.06], [3.73, 6.24, 41.06], [3.73, 8.74, 41.06], [1.56, 10.01, 41.07], [4.45, 10.01, 38.97], [2.28, 6.23, 38.97], [2.28, 8.75, 38.97], [4.45, 7.49, 38.97], [1.55, 7.49, 36.88], [3.73, 6.24, 36.87], [3.74, 8.75, 36.87], [1.55, 10.01, 36.88], [4.45, 10.01, 34.71], [2.3, 6.23, 34.78], [2.3, 8.75, 34.83], [4.47, 7.49, 34.73], [1.58, 7.48, 32.77], [3.77, 6.23, 32.65], [3.77, 8.73, 32.56], [1.58, 10.0, 32.79], [4.45, 4.97, 43.17], [2.28, 1.19, 43.17], [2.28, 3.72, 43.17], [4.46, 2.46, 43.27], [1.54, 2.45, 41.06], [3.73, 1.21, 41.06], [3.73, 3.7, 41.06], [1.56, 4.97, 41.07], [4.45, 4.97, 38.97], [2.28, 1.2, 38.97], [2.28, 3.72, 38.97], [4.45, 2.46, 38.97], [1.55, 2.46, 36.88], [3.73, 1.2, 36.87], [3.73, 3.71, 36.88], [1.56, 4.97, 36.88], [4.45, 4.96, 34.81], [2.28, 1.2, 34.8], [2.28, 3.7, 34.8], [4.46, 2.45, 34.74], [1.5, 2.43, 32.67], [3.71, 1.24, 32.61], [3.68, 3.68, 32.66], [1.58, 4.95, 32.76], [4.45, 15.04, 43.17], [2.28, 11.26, 43.17], [2.28, 13.78, 43.17], [4.46, 12.52, 43.27], [1.54, 12.52, 41.06], [3.73, 11.27, 41.06], [3.73, 13.77, 41.06], [1.56, 15.04, 41.07], [4.45, 15.04, 38.97], [2.28, 11.26, 38.97], [2.28, 13.78, 38.97], [4.45, 12.52, 38.97], [1.56, 12.52, 36.89], [3.73, 11.25, 36.87], [3.72, 13.78, 36.88], [1.56, 15.04, 36.87], [4.44, 15.05, 34.8], [2.29, 11.27, 34.8], [2.27, 13.77, 34.77], [4.45, 12.53, 34.81], [1.57, 12.47, 32.7], [3.73, 11.28, 32.65], [3.72, 13.84, 32.68], [1.56, 15.01, 32.71]], "relaxed_positions_A": [[6.53, 13.84, 7.13], [8.48, 14.96, 8.82], [2.19, 4.04, 8.83], [4.6, 14.97, 8.83], [6.55, 3.78, 9.76], [2.18, 1.25, 9.35], [4.34, 5.05, 10.05], [6.55, 1.23, 10.05], [0.04, 5.05, 10.05], [2.18, 1.26, 12.32], [4.37, 5.03, 12.69], [6.54, 1.27, 12.69], [8.71, 5.03, 12.69], [4.36, 2.52, 13.47], [6.54, 6.29, 13.47], [8.72, 2.52, 13.47], [2.18, 6.29, 13.47], [4.36, 2.52, 16.14], [6.54, 6.29, 16.14], [8.72, 2.52, 16.14], [2.18, 6.29, 16.14], [6.54, 3.78, 17.03], [8.72, 7.55, 17.03], [2.18, 3.78, 17.03], [0.0, 0.0, 17.03], [6.54, 3.78, 19.7], [8.72, 7.55, 19.7], [2.18, 3.78, 19.7], [0.0, 0.0, 19.7], [8.72, 5.03, 20.59], [6.54, 1.26, 20.59], [4.36, 5.03, 20.59], [2.18, 1.26, 20.59], [8.72, 5.03, 23.26], [6.54, 1.26, 23.26], [4.36, 5.03, 23.26], [2.18, 1.26, 23.26], [2.18, 6.29, 24.15], [8.72, 2.52, 24.15], [6.54, 6.29, 24.15], [4.36, 2.52, 24.15], [2.11, 6.27, 26.94], [0.02, 2.54, 26.75], [6.47, 6.27, 26.78], [4.35, 2.49, 26.77], [0.03, 0.06, 27.65], [2.2, 3.68, 27.77], [4.27, -0.0, 27.68], [6.54, 3.75, 27.6], [0.57, 0.76, 30.3], [2.53, 2.76, 30.47], [7.69, 7.49, 30.52], [6.64, 3.69, 30.31], [4.28, 4.95, 30.45], [6.49, 1.06, 30.47], [0.24, 4.99, 30.48], [2.17, 6.29, 7.13], [4.12, 7.41, 8.82], [6.55, 11.59, 8.83], [0.24, 7.42, 8.83], [2.19, 11.33, 9.76], [6.54, 8.8, 9.35], [8.7, 12.6, 10.05], [2.19, 8.78, 10.05], [4.4, 12.6, 10.05], [6.54, 8.81, 12.32], [0.01, 12.58, 12.69], [2.18, 8.82, 12.69], [4.35, 12.58, 12.69], [8.72, 10.07, 13.47], [2.18, 13.84, 13.47], [4.36, 10.07, 13.47], [6.54, 13.84, 13.47], [8.72, 10.07, 16.14], [2.18, 13.84, 16.14], [4.36, 10.07, 16.14], [6.54, 13.84, 16.14], [2.18, 11.33, 17.03], [4.36, 15.1, 17.03], [6.54, 11.33, 17.03], [4.36, 7.55, 17.03], [2.18, 11.33, 19.7], [4.36, 15.1, 19.7], [6.54, 11.33, 19.7], [4.36, 7.55, 19.7], [4.36, 12.58, 20.59], [2.18, 8.81, 20.59], [8.72, 12.58, 20.59], [6.54, 8.81, 20.59], [4.36, 12.58, 23.26], [2.18, 8.81, 23.26], [8.72, 12.58, 23.26], [6.54, 8.81, 23.26], [6.54, 13.84, 24.15], [4.36, 10.07, 24.15], [2.18, 13.84, 24.15], [0.0, 10.07, 24.15], [6.52, 13.84, 26.89], [4.4, 10.07, 26.79], [2.14, 13.81, 26.77], [0.03, 10.01, 26.79], [4.36, 7.59, 27.74], [6.61, 11.26, 27.72], [8.56, 7.55, 27.8], [2.2, 11.29, 27.63], [4.64, 7.68, 30.47], [6.9, 11.35, 30.42], [3.69, 0.19, 30.39], [2.29, 11.22, 30.34], [0.31, 13.01, 30.55], [1.89, 8.55, 30.51], [4.53, 12.66, 30.52], [0.09, 10.01, 43.28], [6.63, 6.24, 43.28], [6.63, 8.76, 43.28], [0.1, 7.5, 43.38], [5.9, 7.5, 41.17], [8.09, 6.25, 41.17], [8.09, 8.75, 41.17], [5.91, 10.01, 41.18], [0.09, 10.01, 39.08], [6.64, 6.24, 39.08], [6.64, 8.76, 39.08], [0.09, 7.5, 39.07], [5.93, 7.5, 36.93], [8.09, 6.25, 36.97], [8.09, 8.76, 36.94], [5.91, 10.02, 36.93], [0.08, 10.01, 34.81], [6.63, 6.25, 34.81], [6.64, 8.76, 34.79], [0.1, 7.51, 34.86], [5.99, 7.52, 32.51], [8.11, 6.27, 32.73], [8.16, 8.78, 32.62], [5.93, 9.99, 32.67], [0.09, 4.98, 43.28], [6.63, 1.2, 43.28], [6.63, 3.72, 43.28], [0.1, 2.46, 43.38], [5.9, 2.46, 41.17], [8.09, 1.21, 41.17], [8.09, 3.71, 41.17], [5.91, 4.98, 41.18], [0.09, 4.98, 39.08], [6.64, 1.2, 39.08], [6.64, 3.72, 39.08], [0.09, 2.46, 39.07], [5.92, 2.47, 36.97], [8.1, 1.21, 36.97], [8.09, 3.71, 36.97], [5.93, 4.98, 36.96], [0.07, 4.99, 34.9], [6.64, 1.2, 34.91], [6.64, 3.73, 34.85], [0.07, 2.46, 34.82], [5.94, 2.47, 32.74], [8.11, 1.17, 32.65], [8.05, 3.73, 32.71], [5.91, 4.97, 32.8], [0.09, 15.05, 43.28], [6.63, 11.27, 43.28], [6.63, 13.79, 43.28], [0.1, 12.53, 43.38], [5.9, 12.53, 41.17], [8.09, 11.28, 41.17], [8.09, 13.78, 41.17], [5.91, 15.05, 41.18], [0.09, 15.05, 39.08], [6.64, 11.27, 39.08], [6.64, 13.79, 39.08], [0.09, 12.53, 39.07], [5.93, 12.52, 36.98], [8.08, 11.27, 36.96], [8.09, 13.79, 36.98], [5.91, 15.04, 36.98], [0.07, 15.05, 34.85], [6.63, 11.27, 34.81], [6.63, 13.78, 34.89], [0.1, 12.51, 34.92], [5.9, 12.53, 32.77], [8.08, 11.26, 32.66], [8.08, 13.74, 32.86], [5.9, 15.03, 32.87], [4.45, 10.01, 43.28], [2.27, 6.24, 43.28], [2.27, 8.76, 43.28], [4.46, 7.5, 43.38], [1.54, 7.5, 41.17], [3.73, 6.25, 41.17], [3.73, 8.75, 41.17], [1.55, 10.01, 41.18], [4.45, 10.01, 39.08], [2.28, 6.24, 39.08], [2.28, 8.76, 39.08], [4.45, 7.5, 39.07], [1.57, 7.49, 36.97], [3.74, 6.25, 36.96], [3.75, 8.75, 36.95], [1.55, 10.02, 36.97], [4.44, 10.02, 34.76], [2.3, 6.24, 34.86], [2.31, 8.77, 34.91], [4.47, 7.51, 34.78], [1.59, 7.5, 32.85], [3.76, 6.24, 32.7], [3.78, 8.74, 32.59], [1.6, 10.02, 32.85], [4.45, 4.98, 43.28], [2.27, 1.2, 43.28], [2.27, 3.72, 43.28], [4.46, 2.46, 43.38], [1.54, 2.46, 41.17], [3.73, 1.21, 41.17], [3.73, 3.71, 41.17], [1.55, 4.98, 41.18], [4.45, 4.98, 39.08], [2.28, 1.2, 39.08], [2.28, 3.72, 39.08], [4.45, 2.46, 39.07], [1.56, 2.47, 36.96], [3.74, 1.21, 36.94], [3.73, 3.71, 36.97], [1.57, 4.98, 36.97], [4.43, 4.97, 34.89], [2.27, 1.2, 34.85], [2.27, 3.71, 34.86], [4.45, 2.46, 34.82], [1.49, 2.45, 32.7], [3.71, 1.25, 32.65], [3.67, 3.69, 32.71], [1.56, 4.97, 32.84], [4.45, 15.05, 43.28], [2.27, 11.27, 43.28], [2.27, 13.79, 43.28], [4.46, 12.53, 43.38], [1.54, 12.53, 41.17], [3.73, 11.28, 41.17], [3.73, 13.78, 41.17], [1.55, 15.05, 41.18], [4.45, 15.05, 39.08], [2.28, 11.27, 39.08], [2.28, 13.79, 39.08], [4.45, 12.53, 39.07], [1.58, 12.53, 36.99], [3.73, 11.26, 36.96], [3.73, 13.78, 36.97], [1.55, 15.04, 36.95], [4.43, 15.06, 34.86], [2.29, 11.28, 34.88], [2.27, 13.79, 34.84], [4.45, 12.54, 34.88], [1.57, 12.49, 32.8], [3.73, 11.29, 32.69], [3.73, 13.85, 32.72], [1.56, 15.01, 32.76]], "largest_force_eV_per_A": 0.059}, "notes_on_the_results": {"warnings": ["Alone, the slab of AlSb has states deep in its gap, as a face that isn't fully reconstructed does. Its bare levels, the dipole and the work may therefore be far from a real surface's."]}, "run_times": ["structure search with the learned potential PET-MAD and D3 (256 atoms): 604 s on 16 vCPUs (AMD EPYC).", "r²SCAN+rVV10 potentials and edges of a bulk crystal in our DFT code (2 atoms): 8 s on 16 vCPUs (AMD EPYC).", "HSE06 band edges of a bulk crystal in our DFT code (2 atoms): 15 s on 16 vCPUs (AMD EPYC).", "r²SCAN+rVV10 relaxation of a slab in our DFT code, 3 runs (112 to 256 atoms): 98 to 1,148 s each on 16 vCPUs (AMD EPYC).", "r²SCAN+rVV10 single point of a slab in our DFT code (256 atoms): 428 s on 60 vCPUs (AMD EPYC).", "r²SCAN+rVV10 single point of a slab in our DFT code, 2 runs (112 to 144 atoms): 135 to 205 s each on 16 vCPUs (AMD EPYC)."]}